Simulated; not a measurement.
{"formula": "AgRhF4", "space_group": "P2_1/c", "property": "Seebeck coefficient against doping and temperature", "of": {"carriers": "electrons"}, "method": {"name": "Boltzmann equation at a constant relaxation time, on r²SCAN's bands with spin–orbit coupling", "program": "The DFT code and BoltzTraP2 26.3.1", "known_error": "In our tests on 18 doped crystals with gaps under 1 eV in r²SCAN, it missed 76 measured coefficients by 24 μV/K in the median, and nine in ten by under 100."}, "notes": ["BoltzTraP2 interpolated the bands from 224 k-points that symmetry leaves distinct, and misses further points near the edges by about 1 meV.", "Each mass is that of one parabolic band with as many electrons and the same conductivity or Seebeck coefficient. Those are of the electrons alone, and count the undoped crystal's own among them.", "While one sign of carrier conducts, the coefficient depends on how the relaxation time changes with energy, and not on its length. The second set of values has scattering in proportion to the density of states, which in doped crystals missed measurements by more, nearly always falling short, and sometimes had the wrong sign.", "Doping only moves the Fermi level in the static crystal's bands, which is crude at 10²¹ per cm³. Phonon drag and polarons are left out, and whether the crystal can be so doped or so heated isn't calculated.", "The remaining notes are on the crystal's structure and ground state.", "r²SCAN puts Cu's and Ag's filled d levels too high, so such a compound's gap is typically 1 to 2 eV too narrow, and can close."], "caution": "Some of these results are doubtful; see the notes after them.", "values": {"net_doping_per_cm3": [1e+18, 1e+19, 1e+20, 1e+21], "seebeck_coefficient_microvolt_per_K": {"300 K": [-684, -486, -291, -117], "600 K": [-704, -566, -369, -176], "900 K": [-15, -401, -404, -211]}, "seebeck_coefficient_with_scattering_by_density_of_states_microvolt_per_K": {"300 K": [-633, -436, -246, -107], "600 K": [-649, -540, -345, -162], "900 K": [73, -333, -383, -194]}, "seebeck_coefficient_by_axis_microvolt_per_K": {"best conducting": {"300 K": [-690, -492, -299, -120], "600 K": [-738, -572, -374, -181], "900 K": [70, -477, -407, -210]}, "second": {"300 K": [-692, -494, -297, -122], "600 K": [-738, -570, -373, -178], "900 K": [-239, -495, -410, -216]}, "third": {"300 K": [-623, -425, -226, -24], "600 K": [-232, -467, -274, -72], "900 K": [193, 360, -268, -113]}}, "conductivity_over_relaxation_time_1e18_per_ohm_m_s": {"300 K": [0.0073, 0.073, 0.72, 7.0], "600 K": [0.0075, 0.071, 0.71, 7.1], "900 K": [0.067, 0.095, 0.71, 7.0]}, "conductivity_over_relaxation_time_by_axis_1e18_per_ohm_m_s": {"best conducting": {"300 K": [0.0099, 0.099, 0.99, 10], "600 K": [0.011, 0.1, 1.0, 10], "900 K": [0.085, 0.13, 1.0, 10]}, "second": {"300 K": [0.0098, 0.098, 0.99, 10], "600 K": [0.011, 0.1, 1.0, 10], "900 K": [0.073, 0.13, 1.0, 10]}, "third": {"300 K": [0.0021, 0.021, 0.19, 0.94], "600 K": [0.0015, 0.011, 0.1, 0.64], "900 K": [0.044, 0.029, 0.068, 0.47]}}, "undoped_seebeck_coefficient_microvolt_per_K": {"600 K": 139, "900 K": 52}, "undoped_seebeck_coefficient_with_scattering_by_density_of_states_microvolt_per_K": {"600 K": 304, "900 K": 132}, "undoped_seebeck_coefficient_by_axis_microvolt_per_K": {"best conducting": {"600 K": 424, "900 K": 202}, "second": {"600 K": -182, "900 K": -179}, "third": {"600 K": 57, "900 K": 119}}, "undoped_conductivity_over_relaxation_time_1e18_per_ohm_m_s": {"600 K": 0.0027, "900 K": 0.068}, "undoped_conductivity_over_relaxation_time_by_axis_1e18_per_ohm_m_s": {"best conducting": {"600 K": 0.0036, "900 K": 0.087}, "second": {"600 K": 0.0027, "900 K": 0.07}, "third": {"600 K": 0.0019, "900 K": 0.045}}, "undoped_carriers_of_each_sign_per_cm3": {"600 K": 1.6e+17, "900 K": 4.3e+18}, "fermi_level_above_the_conduction_band_bottom_eV": {"300 K": [-0.14, -0.08, -0.02, 0.07], "600 K": [-0.33, -0.21, -0.09, 0.05], "900 K": [-0.42, -0.35, -0.18, 0.02]}, "conductivity_mass_in_electron_masses": {"300 K": [3.9, 3.9, 3.9, 4.0], "600 K": [4.0, 4.0, 4.0, 4.0], "900 K": [4.0, 4.0, 4.0, 4.0]}, "seebeck_mass_in_electron_masses": {"300 K": [4.4, 4.4, 4.4, 4.4], "600 K": [4.1, 4.1, 4.1, 3.9], "900 K": [3.7, 3.7, 3.7, 3.5]}, "highest_power_factor_over_relaxation_time_1e10_W_per_m_K2_s": {"300 K": 9.9, "600 K": 22, "900 K": 31}, "doping_at_that_power_factor_per_cm3": {"300 K": 7e+20, "600 K": 1e+21, "900 K": 1e+21}, "seebeck_coefficient_at_that_power_factor_microvolt_per_K": {"300 K": -144, "600 K": -176, "900 K": -211}, "gap_of_these_bands_eV": 0.83}, "structure": {"cell": {"a": 6.086, "b": 4.974, "c": 5.222, "beta": 95.63}, "sites": [["Ag", "2a", 0, 0, 0], ["Rh", "2d", 0.5, 0, 0.5], ["F", "4e", 0.1963, 0.1244, 0.4009], ["F", "4e", 0.3928, 0.6674, 0.3118]], "relaxed_in": "r²SCAN", "starting_structure": "a guess, made by putting other elements into another crystal's structure, and relaxing or resizing it with learned potentials"}, "ground_state": {"method": "r²SCAN", "program": "dft", "energy_above_hull_meV_per_atom": 4, "magnetic_order": "none"}, "notes_on_the_results": {"notes": ["The undoped crystal's own electrons and holes change the coefficient by 10 μV/K or more up to 10¹⁸ per cm³ at 600 K and up to 10¹⁹ at 900 K, and the second set's often at heavier doping and lower temperature too. Those values hang on the gap, and on giving electrons and holes the same relaxation time. r²SCAN usually makes a gap too narrow. HSE06 gives these bands a gap of 2.27 eV.", "The bands have a gap of 0.83 eV, against a gap of 0.84 eV without spin–orbit coupling.", "Within 0.3 eV of their bottom, the conduction bands have minima at the zone-boundary point k = (0.5, 0, 0) (one valley). Here k is in the reciprocal axes of the conventional cell. Valleys with a barrier of under 15 meV between them count as one.", "The undoped values hang on the gap, and the coefficient above all on the assumption that electrons and holes have the same relaxation time. At 300 K the gap is too wide for the sums to give them.", "The values without an axis are for grains of all orientations side by side. In so low a symmetry the axes are the conductivity's principal ones, which are found anew at each doping and temperature. It can conduct under 5% as well along the third as it does at best, so the coefficient there is of little use, and a few carriers of the other sign can set it.", "The highest power factor is sought among the dopings of 10¹⁷ to 10²¹ per cm³ that give the coefficient the carriers' own sign, and leave the Fermi level within 0.5 eV of the gap. At 600 and 900 K it is still rising at one of those limits."]}, "run_times": {"this_property": ["r²SCAN+SOC single point with band energies, 2 runs (12 atoms, 120 k-points): 28 s (bands at 73 k-points) and 47 s (bands at 191 k-points) on 16 vCPUs (Intel Xeon).", "BoltzTraP2, band interpolation and Boltzmann transport (12 atoms, 11 bands, 224 irreducible k-points): 4 s on 4 vCPUs (AMD EPYC).", "BoltzTraP2, band interpolation and search for valleys (12 atoms, 11 bands, 224 irreducible k-points): 2 s on 4 vCPUs (AMD EPYC).", "Together these used 20 vCPU-minutes."]}}